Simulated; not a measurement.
{"film": "amorphous In–Ga–Zn oxide (In:Ga:Zn = 5:1:6)", "defect": "one H in an oxygen vacancy", "series": "Single H atoms in oxygen vacancies in amorphous In–Ga–Zn oxide (In:Ga:Zn = 5:1:6), from site to site", "method": "Plane-wave PAW DFT in our DFT code, at the one k-point (¼, ¼, ¼) and at the film's own fixed lattice. r²SCAN found the structures, with the middle of a smooth cutoff at 330 eV in the searches and then at 540 eV. HSE06, DD-PBE0 and HISS are single points at those structures, at 510 eV. DD-PBE0 has 1/ε∞ = 0.256 of exact exchange, by the film's calculated ε∞, and HISS is a double range-separated hybrid. An even number of electrons was relaxed without spin, and then tested for a lower magnetic state in r²SCAN, but in the hybrids only at saddles with a narrow gap. \"HSE06, relaxed\" is no single point, but has each structure converged again in HSE06. At each charge DFT relaxed starting structures about the site, and for a full shell that stayed there a learned potential proposed more. The lowest form at the site was taken, which needn't be the lowest in the cell. Where hops were searched, it then settled, step by step, into any lower minimum that it reaches with its electrons kept, either over less than 0.2 eV or, if that minimum is no hop away, by a way no higher than its lowest hop. Values are for the settled form unless they say otherwise. Only forms with the H on metal were searched, and a hydroxyl beside trapped electrons may lie lower. Further electrons count as the defect's if a metal within 4.2 Å of the H has a good share of them, so their trap may be a new bond beside it. Some starts at −1 moved metals or an O by 1 to 3 Å to make room for one, and how fast such a form arises is unknown. The learned potential followed up only the first round of those starts, and only where that gave a new or lower form. A hop moves an O or H by over 1.5 Å to another site, or changes what an H is bonded to. It keeps any trapped electrons at every minimum and saddle on its way, and in r²SCAN has a barrier back of at least 0.15 eV. Its barrier is r²SCAN's highest saddle over the start, with no zero-point energy or correction for images. Where it has several, those within 0.1 eV of that one were tested too, and some lower ones, as where its prefactor is large. Its rate adds the waiting time over any of them that lengthens the wait by a quarter or more in some method. An untested one may still be the slowest. A rate is along that one way, and counts no time in any minimum but the start. A hop's end may fall further. A single hop may be undone, so these aren't the activation energies of diffusion. Climbing-image nudged elastic bands (NEBs) ran towards the likeliest neighbouring minima. A saddle was sought at each hump, and any that converged was relaxed down both sides, until saddles, or NEBs with no hump, joined the two ends, or a few rounds had run. The lowest hops found are given, with each sort of end in turn. Rates are from harmonic transition-state theory with quantum modes and no thermal expansion, times Skodje and Truhlar's tunnelling factor for a parabolic barrier. A prefactor is one saddle's rate divided by exp(−barrier/kT), so it includes the zero-point energy, which the barrier leaves out. Every method's rate has r²SCAN's prefactor, in which any other mode within 15 cm⁻¹ of zero counts as 15. The modes are the whole cell's, at the lower cutoff. Structures and charges are r²SCAN's. In, Ga and Zn count as bonded to O within 2.65, 2.35 and 2.5 Å, and to H within 2.45, 2.2 and 2.25. A bond to O is broken or made if it passes that by 0.15 Å on both sides. Coordinates are in Å from the O, the vacant site, the H or the middle of two H.", "film's_making": "The film is modelled by 7 cubic, periodic and stoichiometric cells of 162 atoms, with no surface and no hydrogen of their own. A learned potential cooled each from a melt, at 10 K/ps from 1,900 to 700 K, at no pressure. 1 more of this film's cells was dropped for beginning to crystallise. r²SCAN relaxed the cells to zero pressure, though a cube keeps a shear stress of about 1 GPa, and aged them: it put a vacancy (neutral, and +2) or a proton at each O, or a hydride beside each metal atom, relaxed, undid that and relaxed again, and kept any form that was over 0.04 eV lower with no O–O or metal–metal bond. A wider search can still find lower ones. A sputtered or ALD film isn't made so, and its structure may differ.", "known_errors": "At 34 sites r²SCAN's search was repeated with twice the effort and another seed. Of their 50 lowest barriers, 37 stayed within 0.05 eV. The rest moved by a median of 24%, and three several-fold, mostly as the defect began in another form. At the full cutoff and with opposite finite differences, 12 hops' r²SCAN prefactors moved by 0.08 of a decade (root mean square; 20%), but the harmonic approximation itself wasn't tested. Converged again in cells eight times as large, in r²SCAN at the lower cutoff, 61 barriers moved by 0.10 eV (root mean square; 12% of their mean), and most where the defect rearranges the film widely. Nine more had saddles whose filled level lay over r²SCAN's conduction edge or within 0.3 eV of it, and at least four of those ionised. Even with their electrons kept at the defect, the nine fell by 25% on average (17% in HSE06 at those structures), and two by over 75%. At the same structures, 31 r²SCAN barriers differed in VASP by 0.05 eV (root mean square; 6%). Against the RPA at the same structures, 36 barriers of defects with H were on average 12% lower in r²SCAN, and 7 to 8% in HSE06 and DD-PBE0, while HISS's scattered by 12%. For 24 of bare vacancies, the root mean square difference was 5% in HSE06 and DD-PBE0, 10% in r²SCAN and 14% in HISS.", "lab_check": "We found no measured barrier or rate that is known to be this defect's, so these values are unchecked. Models of films' anneals and transistors' drift that were built on like calculations have missed their tests against measurements.", "cell": {"atoms": "In30 Ga6 Zn36 O90", "side_Å": 12.75, "film's_density_g/cm³": 6.14}, "site": "cell 6, site 130 (InZn2), an O that was chosen at random, apart from its cell's others", "charges": [{"charge": "+1", "start": {"vacant_O_site_in_the_perfect_film": {"its_metals_(and_how_many_O_each_has)": "Zn at 1.90 Å (4 O), Zn at 1.93 Å (4 O), In at 2.09 Å (5 O)", "Bader_charge_e": -1.28, "electron's_potential_energy_over_the_mean_at_O_eV": 0.24}, "hydrogen_is": "H on metal", "hydrogen": [{"nearest_O_Å": 2.649, "its_metals": "Zn at 1.64 Å (3 O), Zn at 1.74 Å (3 O)", "Bader_charge_e": -0.47}]}, "search": "36 relaxations at neighbouring places, 31 NEBs and 26 saddles", "hops": [{"hop": "from H on metal to a hydroxyl", "saddles_on_the_way": 2, "H_moves_Å": [2.59], "film's_change": {"furthest_move": "Zn by 1.37 Å", "move_over_0.5_Å": "4 Zn and 1 O", "bonds_broken": "4 Zn–O", "bonds_made": "3 Zn–O"}, "saddle": {"its_unstable_mode_moves_most": "H", "hydrogen": [{"nearest_O_Å": 1.432, "next_O_Å": 2.61, "between_those_O_Å": 2.94, "nearest_O's_metals": "Zn at 1.99 Å (4 O), In at 2.13 Å (6 O), In at 2.19 Å (6 O)", "its_metals": "Zn at 1.76 Å (3 O), Zn at 1.77 Å (3 O), Zn at 2.24 Å (4 O)", "Bader_charge_e": -0.01}], "atoms_within_3.5_Å_of_the_moving_H_xyz": "H 0.00 0.00 0.00; O -0.85 0.60 0.98; Zn 1.29 0.89 -0.79; Zn -0.21 -1.21 -1.28; Zn -1.72 1.27 -0.67; O -2.14 -0.53 -1.40; In 0.80 0.77 2.43; O -0.20 -2.74 0.10; O -0.21 2.42 -1.30; O 2.32 1.26 0.91; O 1.25 -1.31 2.36; Zn -0.47 -2.02 2.24; Zn 1.77 -2.70 0.99; In -2.47 0.37 2.34", "imaginary_wavenumber_cm⁻¹": 1107}, "end": {"hydrogen_is": "a hydroxyl", "hydrogen": [{"nearest_O_Å": 0.973, "next_O_Å": 2.42, "between_those_O_Å": 3.38, "nearest_O's_metals": "Zn at 2.05 Å (4 O), In at 2.17 Å (6 O), In at 2.28 Å (6 O)", "Bader_charge_e": 0.57}], "trapped_electrons": {"of_the_highest_filled_level": "Zn with 2 O has 22% (and gains 0.60 e), Zn with 3 O has 17% (and gains 0.43 e)", "closest_of_those_metals": "Zn–Zn at 2.48 Å, against 3.20 in the perfect film"}}, "end_over_the_start_eV": {"r²SCAN": 0.4, "HSE06": 0.35, "DD-PBE0": 0.36, "HISS": 0.6, "HSE06, relaxed": 0.34}, "barrier_eV": {"r²SCAN": 1.32, "HSE06": 1.43, "DD-PBE0": 1.46, "HISS": 1.75, "HSE06, relaxed": 1.42}, "barrier's_range_across_methods": {"eV": 0.43, "percent_of_their_mean": 29}, "zero-point_change_eV": -0.07, "rates": {"100 °C": {"prefactor_THz": 95.0, "log10_of_the_rate_per_second": {"r²SCAN": -3.8, "HSE06": -5.4, "DD-PBE0": -5.7, "HISS": -9.6, "HSE06, relaxed": -5.1}, "range_in_decades": 5.8, "H's_rate_over_D's": 2.6}, "250 °C": {"prefactor_THz": 41.0, "log10_of_the_rate_per_second": {"r²SCAN": 0.9, "HSE06": -0.2, "DD-PBE0": -0.4, "HISS": -3.2, "HSE06, relaxed": 0.0}, "range_in_decades": 4.2, "H's_rate_over_D's": 1.9}, "400 °C": {"prefactor_THz": 30.0, "log10_of_the_rate_per_second": {"r²SCAN": 3.6, "HSE06": 2.7, "DD-PBE0": 2.6, "HISS": 0.4, "HSE06, relaxed": 2.9}, "range_in_decades": 3.2, "H's_rate_over_D's": 1.6}}}, {"hop": "from H on metal to a hydroxyl", "saddles_on_the_way": 2, "H_moves_Å": [2.52], "film's_change": {"furthest_move": "Zn by 1.15 Å", "move_over_0.5_Å": "1 Zn, 1 O and 1 In", "bonds_broken": "1 In–O and 1 Zn–O", "bonds_made": "1 Zn–O"}, "saddle": {"its_unstable_mode_moves_most": "H", "hydrogen": [{"nearest_O_Å": 1.448, "next_O_Å": 2.7, "between_those_O_Å": 3.16, "nearest_O's_metals": "Zn at 2.00 Å (4 O), In at 2.17 Å (6 O), In at 2.20 Å (6 O)", "its_metals": "Zn at 1.79 Å (3 O), Zn at 2.09 Å (3 O)", "Bader_charge_e": 0.03}], "atoms_within_3.5_Å_of_the_moving_H_xyz": "H 0.00 0.00 0.00; O -0.61 1.31 0.04; Zn 1.60 -0.55 0.56; Zn -0.51 -2.02 -0.21; Zn -2.12 0.24 0.78; O 2.50 0.95 -0.40; O -1.36 -0.40 2.47; O -2.47 -1.53 -0.03; O 1.90 0.02 2.37; In -1.93 1.97 -1.58; In 1.61 2.07 -1.92; O -1.95 0.10 -2.71; In -0.28 3.32 0.82", "imaginary_wavenumber_cm⁻¹": 1317}, "end": {"hydrogen_is": "a hydroxyl", "hydrogen": [{"nearest_O_Å": 0.985, "next_O_Å": 1.87, "between_those_O_Å": 2.83, "nearest_O's_metals": "Zn at 2.03 Å (4 O), In at 2.17 Å (6 O), In at 2.28 Å (6 O)", "Bader_charge_e": 0.6}], "trapped_electrons": {"of_the_highest_filled_level": "Zn with 3 O has 20% (and gains 0.59 e), Zn with 3 O has 18% (and gains 0.42 e)", "closest_of_those_metals": "Zn–Zn at 2.60 Å, against 3.20 in the perfect film"}}, "end_over_the_start_eV": {"r²SCAN": 0.15, "HSE06": 0.05, "DD-PBE0": 0.07, "HISS": 0.29, "HSE06, relaxed": 0.04}, "barrier_eV": {"r²SCAN": 1.34, "HSE06": 1.37, "DD-PBE0": 1.4, "HISS": 1.67, "HSE06, relaxed": 1.37}, "barrier's_range_across_methods": {"eV": 0.33, "percent_of_their_mean": 23}, "zero-point_change_eV": -0.06, "rates": {"100 °C": {"prefactor_THz": 80.0, "log10_of_the_rate_per_second": {"r²SCAN": -4.2, "HSE06": -4.7, "DD-PBE0": -5.0, "HISS": -8.7, "HSE06, relaxed": -4.5}, "range_in_decades": 4.5, "H's_rate_over_D's": 4.3}, "250 °C": {"prefactor_THz": 24.0, "log10_of_the_rate_per_second": {"r²SCAN": 0.5, "HSE06": 0.1, "DD-PBE0": -0.1, "HISS": -2.7, "HSE06, relaxed": 0.2}, "range_in_decades": 3.2, "H's_rate_over_D's": 2.3}, "400 °C": {"prefactor_THz": 15.0, "log10_of_the_rate_per_second": {"r²SCAN": 3.2, "HSE06": 2.9, "DD-PBE0": 2.7, "HISS": 0.7, "HSE06, relaxed": 3.0}, "range_in_decades": 2.5, "H's_rate_over_D's": 1.8}}}, {"hop": "H moves among the metals", "saddles_on_the_way": 2, "H_moves_Å": [3.68], "film's_change": {"furthest_move": "Zn by 0.99 Å", "move_over_0.5_Å": "4 Zn and 2 O", "bonds_broken": "1 In–O and 2 Zn–O", "bonds_made": "3 Zn–O"}, "saddle": {"its_unstable_mode_moves_most": "H", "hydrogen": [{"nearest_O_Å": 2.328, "its_metals": "Zn at 1.80 Å (4 O), In at 1.88 Å (5 O)", "Bader_charge_e": -0.42}], "atoms_within_3.5_Å_of_the_moving_H_xyz": "H 0.00 0.00 0.00; Zn -0.53 0.58 -1.62; In 1.88 0.10 0.04; O -1.31 1.90 -0.31; O 1.00 -2.20 0.13; In -1.03 -2.16 -0.70; O 1.32 0.88 -2.21; O 1.62 -0.23 2.22; O -0.84 -1.15 -2.46; Zn -0.23 2.74 1.06; O -1.84 0.62 2.44; Zn -2.64 1.61 1.08; In 0.00 0.74 3.40", "imaginary_wavenumber_cm⁻¹": 58}, "end": {"hydrogen_is": "H on metal", "hydrogen": [{"nearest_O_Å": 2.255, "its_metals": "Zn at 1.58 Å (3 O), In at 1.85 Å (5 O)", "Bader_charge_e": -0.38}]}, "end_over_the_start_eV": {"r²SCAN": 1.37, "HSE06": 1.37, "DD-PBE0": 1.37, "HISS": 1.38, "HSE06, relaxed": 1.36}, "barrier_eV": {"r²SCAN": 1.67, "HSE06": 1.67, "DD-PBE0": 1.67, "HISS": 1.73, "HSE06, relaxed": 1.67}, "barrier's_range_across_methods": {"eV": 0.06, "percent_of_their_mean": 4}, "zero-point_change_eV": 0.03, "rates": {"100 °C": {"prefactor_THz": 3.0, "log10_of_the_rate_per_second": {"r²SCAN": -10.1, "HSE06": -10.1, "DD-PBE0": -10.1, "HISS": -10.8, "HSE06, relaxed": -10.0}, "range_in_decades": 0.8, "H's_rate_over_D's": 1.1}, "250 °C": {"prefactor_THz": 3.5, "log10_of_the_rate_per_second": {"r²SCAN": -3.6, "HSE06": -3.5, "DD-PBE0": -3.6, "HISS": -4.1, "HSE06, relaxed": -3.5}, "range_in_decades": 0.6, "H's_rate_over_D's": 1.1}, "400 °C": {"prefactor_THz": 3.7, "log10_of_the_rate_per_second": {"r²SCAN": 0.1, "HSE06": 0.1, "DD-PBE0": 0.0, "HISS": -0.4, "HSE06, relaxed": 0.1}, "range_in_decades": 0.4, "H's_rate_over_D's": 1.1}}}]}], "note_on_the_runs": "A run of rough relaxations has up to four, with the time of all and the steps of the longest.", "run_times": ["rough r²SCAN relaxations of a search, in our DFT code, 9 runs (162 atoms): 311 to 556 s each on 8 vCPUs (AMD EPYC).", "rough r²SCAN bands, with their saddles and descents, in our DFT code, 31 runs (162 atoms): 126 to 1,488 s each on 8 vCPUs (AMD EPYC, Intel Xeon).", "r²SCAN saddle search and single point, in our DFT code, 3 runs (162 atoms): 249 to 338 s each on 8 vCPUs (AMD EPYC).", "single points in HSE06, DD-PBE0, HISS, with the search for lower states, in our DFT code, 6 runs (162 atoms): 36 to 47 s each on one H200.", "HSE06 saddle search and single point, in our DFT code, 3 runs (162 atoms): 27 to 54 s each on one H200.", "r²SCAN relaxation and single point, in our DFT code, 3 runs (162 atoms): 195 to 238 s each on 8 vCPUs (AMD EPYC).", "HSE06 relaxation and single point, in our DFT code, 3 runs (162 atoms): 20 to 23 s each on one H200.", "the whole cell's rough r²SCAN force constants, by finite differences, in our DFT code, 4 runs (162 atoms): 152 to 186 s each on one H200."]}